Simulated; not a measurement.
{"formula": "AgW6Te6", "space_group": "C2/m", "property": "orbital make-up of the electronic states", "method": {"name": "r²SCAN+rVV10, with Löwdin's projections of the states", "program": "our DFT code", "known_error": "In our tests on 61 crystals, our DFT code and VASP agreed within 0.05 eV on a centre and 1 point on a share nine times in ten, but another choice of orbitals often changes a share by 10 to 60% of itself, and typically moves a centre by 0.1 eV, or by 0.3 for an early metal's d and 0.7 for a metal's p."}, "notes": ["Our DFT code projects the states on free atoms' orbitals, made orthogonal by Löwdin's method, and our own script averages over energy, so counts and shares are approximate.", "A shell's centre is the mean energy of the middle 80% of its filled states, over all its element's atoms, and its marks are the means around their 10% and 90% points. Its count includes its share of the bonds, so a formally empty shell has one too.", "Energies are from the Fermi level, and states are counted down to −12 eV, or −17 for W 5d, Te 5s and Te 5p. A shell may have gaps between its marks, so its centre is a mean and needn't be a level. Weight in a distant band can pull a mark far out, and the centre too.", "Densities of states are of both spins, and are converged to about 5%, except beside narrow peaks and in dips. Those at the Fermi level are averaged over about 0.1 eV, so beside a steep edge they take in its tail.", "The rest of the states lies in shells that aren't named, such as most elements' outer s, or in no orbital, as between the atoms. Most metals' empty p shells aren't projected on, so their neighbours' counts and shares take in part of that weight.", "These states are calculated without spin–orbit coupling, which would split Te 5p and W 5d."], "values": {"filled_shells": {"Ag 4d": {"electrons_per_atom": 9.9, "centre_eV": -4.29, "lower_mark_eV": -5.1, "upper_mark_eV": -2.8}, "W 5d": {"electrons_per_atom": 5.0, "centre_eV": -2.66, "lower_mark_eV": -5.6, "upper_mark_eV": -0.8}, "Te 5s": {"electrons_per_atom": 1.8, "centre_eV": -11.35, "lower_mark_eV": -12.2, "upper_mark_eV": -6.4}, "Te 5p": {"electrons_per_atom": 4.3, "centre_eV": -3.0, "lower_mark_eV": -5.5, "upper_mark_eV": -0.8}}, "states_at_the_fermi_level_per_eV_per_atom": 0.24, "mean_states_per_eV_per_atom_in_ranges_from_the_fermi_level": {"−1.5 to 0 eV": 0.78, "−0.3 to 0 eV": 0.34, "0 to 0.3 eV": 0.14, "0 to 1.5 eV": 0.19}, "shares_at_the_fermi_level_percent": {"Te 5p": 58, "W 5d": 35, "Ag 4d": 3, "Te 5s": 1, "the rest": 3}, "states_at_the_fermi_level_per_eV_per_atom_of_its_element": {"Ag 4d": 0.086, "W 5d": 0.19, "Te 5s": 0.003, "Te 5p": 0.31}}, "structure": {"cell": {"a": 17.842, "b": 4.547, "c": 9.358, "beta": 119.54}, "sites": [["Ag", "2a", 0, 0, 0], ["W", "4i", 0.1534, 0, 0.3793], ["W", "4i", 0.284, 0, 0.6852], ["W", "4i", 0.3137, 0, 0.4342], ["Te", "4i", 0.1149, 0, 0.6409], ["Te", "4i", 0.1809, 0, 0.0986], ["Te", "4i", 0.4611, 0, 0.7501]], "relaxed_in": "r²SCAN+rVV10", "starting_structure": "a guess, made by putting other elements into another crystal's structure, and relaxing or resizing it with learned potentials"}, "ground_state": {"method": "r²SCAN+rVV10", "program": "our DFT code", "energy_above_hull_meV_per_atom": 43, "magnetic_order": "none"}, "notes_on_the_results": {"notes": ["Within 1.5 eV of the Fermi level the density of states, per eV and atom and averaged over about 0.1 eV, is highest (1.33) at −0.85 eV. It stays above half of that from −2.38 to −0.63 eV, which reaches beyond those 1.5 eV. Within 1.5 eV of the Fermi level it is lowest (0.050) at +0.55 eV.", "The remaining notes are on the crystal's structure and ground state.", "Spin–orbit coupling takes the ground state's density of states at the Fermi level from 0.24 to 0.30 per eV per atom."]}, "run_times": {"this_property": ["Our DFT code, r²SCAN+rVV10 single point with density of states (13 atoms, 320 k-points, 1,800-point k-mesh for the density of states): 2.1 min on 16 vCPUs (AMD EPYC)."]}}